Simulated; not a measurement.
{"material": "Pnma YCuS₂(001) on Pnnm InS(010)", "family": "junctions of semiconductors and insulators", "design": {"substrate": "InS", "film": "YCuS2", "fit": 1}, "method": "One abrupt interface between two stoichiometric slabs in vacuum, at 0 K, with the film strained to the substrate. Indices are on the axes of each space group's standard setting. Each crystal was relaxed beforehand in r²SCAN+rVV10 in VASP. The learned potential PET-MAD ranked its faces and endings, and with D3 chose the arrangement, and but for magnetic metals and some other magnets set the film's thinning and inner displacements and each slab's far face, which DFT holds as they are. r²SCAN+rVV10 in our DFT code (PAW, 480 eV, dipole correction) relaxed up to 6 Å on each side of the interface, and the same atoms of each slab alone, for up to three pairs of endings. The values are those of the pair with the highest work of separation less the cost of its two cuts, which is the potential's less what the bare slabs gain in DFT. Band edges are those of the unstrained bulk crystals in HSE06, plus any spin–orbit shift from r²SCAN in VASP, lined up by the atoms' potentials in each slab's middle, and followed to the interface along any field there.", "check_against_measurements": {"summary": "The valence offsets were compared with published measurements on 103 pairs, whatever face was measured, and the conduction offsets on 40, many of them derived from measured gaps. They were 0.91 and 0.93 eV off (root mean square). Half of the valence offsets were within 0.38 eV, but 19 missed by over 1 eV, and the worst by 3.9 eV. Sorted afterwards, those with a face that is said to be made neutral by a partly filled plane, or with a warning of a field, did no better than predicting no change, and those with a gap of over 6 eV were about 1.2 eV off. The work and the dipole are unchecked. About a fifth of the library was added after this comparison: most of its magnets, ordered alloys and semimetals, every crystal of over 24 atoms, and those with Pr, Nd or a noble gas.", "properties": {"valence offset": {"bar": "missed, with a mean error in a change of 0.92 eV, against a bar of 0.35 and 1.76 for predicting no change", "least_change_taken_as_resolved": "0.95 eV"}, "conduction offset": {"bar": "missed, with a mean error in a change of 0.70 eV, against a bar of 0.35 and 1.42 for predicting no change", "least_change_taken_as_resolved": "0.95 eV"}}}, "warnings": ["Nothing tests how far the two crystals would react in time, or whether this interface could be grown. Other faces, endings or oxygen contents can give very different values."], "caution": "Some of these results are doubtful; see the notes after them.", "substrate": {"formula": "InS", "space_group": "Pnnm", "lattice_lengths_A": [4.488, 10.7, 3.954], "face": "(010)", "cells_in_the_ending": 1, "outer_planes_before_relaxing": "S, In at 0.4 Å, In at 2.9 Å", "on_the_relaxed_bare_face": "each element's outermost atom lies at a depth of 0.0 Å for S and 1.0 Å for In", "hse06_gap_eV": 1.89, "r2scan_rvv10_gap_without_spin_orbit_coupling_eV": 1.48, "spin_orbit_coupling_included": true, "bare_ionisation_energy_eV": 6.9, "bare_electron_affinity_eV": 5.01}, "film": {"formula": "YCuS2", "space_group": "Pnma", "lattice_lengths_A": [13.398, 3.93, 6.229], "face": "(001)", "cells_in_the_ending": 1, "outer_planes_before_relaxing": "Cu, S₂ at 0.8 Å, Y₂ at 2.3 Å (the cut goes through a plane of S₄, and leaves it partly filled, with S₂)", "on_the_relaxed_bare_face": "each element's outermost atom lies at a depth of 0.0 Å for Cu, 0.3 Å for S and 1.8 Å for Y", "note": "The lattice lengths are the unstrained crystal's, and the bare levels the strained film's.", "hse06_gap_eV": 2.65, "r2scan_rvv10_gap_without_spin_orbit_coupling_eV": 1.89, "spin_orbit_coupling_included": true, "bare_ionisation_energy_eV": 6.19, "bare_electron_affinity_eV": 3.54}, "fit": "1 cell of YCuS₂(001) on 3 of InS(010), with [010] along [001], in 53.2 Å² and 108 atoms; the film is strained by +0.6% and +0.5% in the plane and −0.4% along its normal", "values": {"valence_offset_eV": -0.03, "conduction_offset_eV": 0.73, "work_of_separation_J_per_m2": 0.55, "shortest_distance_across_A": 2.23, "interface_dipole_eV": -0.74, "alignment": "between types I and II, as the two valence edges are nearly level"}, "standard_errors": {}, "definitions": {"valence_offset_eV": "The film's valence edge less the substrate's.", "conduction_offset_eV": "The film's conduction edge less the substrate's.", "work_of_separation_J_per_m2": "The energy to part the interface into two relaxed slabs, with the film still strained.", "shortest_distance_across_A": "The shortest distance between an atom of the substrate and one of the film.", "interface_dipole_eV": "How far joining raises the film's levels against the substrate's, from where a common vacuum level puts them."}, "search": ["the learned potential PET-MAD, with D3's dispersion, relaxed 32 placings, and has a work of separation of 0.60 J/m² for this one", "InS ends, before relaxing and in one cell of its face, in S, In at 0.4 Å, In at 2.9 Å", "YCuS₂ ends, before relaxing and in one cell of its face, in Cu, S₂ at 0.8 Å, Y₂ at 2.3 Å (the cut goes through a plane of S₄, and leaves it partly filled, with S₂)"], "other_endings": [], "bonding": "shortest distance across 2.23 Å (Cu–S, the film's atom first); contacts within 1.17 times their covalent radii and 0.7 Å of both atoms' shortest: Cu–S 3.8 per nm² at 2.23–2.37 Å, S–In 3.8 per nm² at 2.61–2.73 Å, Y–S 1.9 per nm² at 2.92 Å", "structure": {"cell_A": [[3.954, 0.0, 0.0], [0.0, 13.463, 0.0], [0.0, 0.0, 60.48]], "symbols": "S In In S S In In S S In In S S In In S S In In S S In In S S In In S S In In S S In In S S In In S S In In S S In In S S In In S S In In S S In In S Cu S S Y Y Cu S S S S Cu Y Y Cu S S S S Cu Y Y Cu S S S S Cu Y Y Cu S S S S Cu Y Y Cu S S S S Cu Y Y S S Cu", "substrate_atoms": 60, "positions_from_the_learned_potential_A": [[1.96, 1.84, 7.31], [3.94, 0.79, 8.3], [0.0, 3.92, 10.72], [1.98, 2.33, 11.06], [0.0, 0.08, 13.16], [1.98, 1.68, 13.52], [1.98, 2.8, 16.07], [0.0, 4.4, 16.43], [1.98, 2.16, 18.51], [0.0, 0.56, 18.87], [0.0, 3.93, 21.42], [1.98, 2.33, 21.78], [0.0, 0.08, 23.86], [1.98, 1.68, 24.22], [1.98, 2.8, 26.77], [0.0, 4.4, 27.13], [1.92, 2.23, 29.27], [3.89, 0.64, 29.54], [0.53, 4.49, 32.55], [2.52, 3.62, 33.82], [1.96, 6.33, 7.31], [3.94, 5.27, 8.3], [0.0, 8.41, 10.72], [1.98, 6.82, 11.06], [0.0, 4.57, 13.16], [1.98, 6.17, 13.52], [1.98, 7.29, 16.07], [0.0, 8.89, 16.43], [1.98, 6.65, 18.51], [0.0, 5.05, 18.87], [0.0, 8.42, 21.42], [1.98, 6.82, 21.78], [0.0, 4.57, 23.86], [1.98, 6.17, 24.22], [1.98, 7.29, 26.77], [0.0, 8.89, 27.13], [2.04, 6.61, 29.26], [0.09, 4.98, 29.69], [3.03, 8.5, 32.1], [1.06, 7.16, 33.18], [1.96, 10.81, 7.31], [3.94, 9.76, 8.3], [0.0, 12.9, 10.72], [1.98, 11.3, 11.06], [0.0, 9.06, 13.16], [1.98, 10.66, 13.52], [1.98, 11.78, 16.07], [0.0, 13.38, 16.43], [1.98, 11.13, 18.51], [0.0, 9.54, 18.87], [0.0, 12.9, 21.42], [1.98, 11.3, 21.78], [0.0, 9.06, 23.86], [1.98, 10.66, 24.22], [1.98, 11.78, 26.77], [0.0, 13.38, 27.13], [1.94, 11.06, 29.09], [3.9, 9.47, 29.56], [3.66, 12.78, 31.96], [1.65, 11.16, 31.9], [0.66, 4.14, 53.17], [2.64, 3.01, 52.78], [0.66, 6.33, 52.87], [0.66, 2.05, 51.11], [2.64, 5.58, 51.36], [2.64, 9.84, 50.05], [2.64, 0.91, 49.75], [0.67, 4.22, 49.66], [0.67, 10.91, 49.67], [2.64, 7.65, 49.62], [2.64, 3.06, 48.87], [2.64, 12.19, 48.13], [0.67, 8.55, 48.06], [0.67, 4.22, 47.33], [0.66, 13.09, 46.6], [2.64, 9.85, 46.57], [2.65, 3.12, 46.53], [0.67, 6.36, 46.5], [0.66, 10.96, 45.77], [0.67, 1.83, 45.02], [2.64, 5.44, 44.97], [2.64, 9.79, 44.23], [2.65, 0.92, 43.49], [0.67, 4.16, 43.47], [0.67, 10.89, 43.43], [2.64, 7.66, 43.4], [2.65, 3.05, 42.66], [2.64, 12.18, 41.92], [0.67, 8.57, 41.88], [0.67, 4.22, 41.13], [0.66, 13.09, 40.4], [2.64, 9.85, 40.37], [2.65, 3.12, 40.32], [0.67, 6.36, 40.3], [0.68, 10.95, 39.61], [0.65, 1.9, 38.79], [2.63, 5.37, 38.76], [2.75, 9.7, 38.07], [2.62, 1.17, 37.15], [0.64, 4.2, 37.22], [0.76, 10.85, 37.3], [2.87, 7.58, 37.23], [2.6, 3.35, 36.16], [2.71, 12.31, 35.96], [0.91, 8.46, 35.75], [0.61, 13.28, 34.35], [2.92, 9.86, 34.47], [0.89, 11.0, 33.98]], "relaxed_positions_A": [[1.96, 1.84, 7.31], [3.94, 0.79, 8.3], [0.0, 3.92, 10.72], [1.98, 2.33, 11.06], [0.0, 0.08, 13.16], [1.98, 1.68, 13.52], [1.98, 2.8, 16.07], [0.0, 4.4, 16.43], [1.98, 2.16, 18.51], [0.0, 0.56, 18.87], [0.0, 3.93, 21.42], [1.98, 2.33, 21.78], [0.0, 0.08, 23.86], [1.98, 1.68, 24.22], [1.98, 2.8, 26.77], [0.0, 4.4, 27.13], [1.92, 2.23, 29.27], [3.89, 0.63, 29.54], [0.53, 4.49, 32.56], [2.52, 3.62, 33.83], [1.96, 6.33, 7.31], [3.94, 5.27, 8.3], [0.0, 8.41, 10.72], [1.98, 6.82, 11.06], [0.0, 4.57, 13.16], [1.98, 6.17, 13.52], [1.98, 7.29, 16.07], [0.0, 8.89, 16.43], [1.98, 6.65, 18.51], [0.0, 5.05, 18.87], [0.0, 8.42, 21.42], [1.98, 6.82, 21.78], [0.0, 4.57, 23.86], [1.98, 6.17, 24.22], [1.98, 7.29, 26.77], [0.0, 8.89, 27.13], [2.04, 6.6, 29.26], [0.1, 4.97, 29.68], [3.05, 8.49, 32.09], [1.06, 7.16, 33.16], [1.96, 10.81, 7.31], [3.94, 9.76, 8.3], [0.0, 12.9, 10.72], [1.98, 11.3, 11.06], [0.0, 9.06, 13.16], [1.98, 10.66, 13.52], [1.98, 11.78, 16.07], [0.0, 13.38, 16.43], [1.98, 11.13, 18.51], [0.0, 9.54, 18.87], [0.0, 12.9, 21.42], [1.98, 11.3, 21.78], [0.0, 9.06, 23.86], [1.98, 10.66, 24.22], [1.98, 11.78, 26.77], [0.0, 13.38, 27.13], [1.93, 11.08, 29.09], [3.89, 9.49, 29.56], [3.63, 12.73, 31.95], [1.63, 11.1, 31.91], [0.67, 4.14, 53.17], [2.64, 3.01, 52.79], [0.66, 6.33, 52.87], [0.66, 2.05, 51.11], [2.64, 5.58, 51.37], [2.64, 9.84, 50.05], [2.64, 0.91, 49.75], [0.67, 4.22, 49.66], [0.67, 10.91, 49.67], [2.64, 7.65, 49.62], [2.64, 3.06, 48.87], [2.64, 12.19, 48.14], [0.67, 8.55, 48.06], [0.67, 4.22, 47.33], [0.67, 13.09, 46.6], [2.64, 9.85, 46.57], [2.65, 3.12, 46.53], [0.67, 6.36, 46.5], [0.67, 10.96, 45.77], [0.67, 1.83, 45.02], [2.64, 5.44, 44.97], [2.64, 9.79, 44.23], [2.65, 0.93, 43.49], [0.67, 4.16, 43.47], [0.67, 10.9, 43.43], [2.65, 7.66, 43.41], [2.65, 3.06, 42.66], [2.64, 12.18, 41.92], [0.67, 8.57, 41.88], [0.67, 4.22, 41.13], [0.67, 13.09, 40.4], [2.64, 9.85, 40.37], [2.65, 3.12, 40.32], [0.67, 6.36, 40.3], [0.68, 10.95, 39.62], [0.65, 1.9, 38.77], [2.64, 5.37, 38.77], [2.77, 9.72, 38.07], [2.62, 1.14, 37.16], [0.64, 4.21, 37.21], [0.78, 10.84, 37.29], [2.87, 7.58, 37.25], [2.6, 3.36, 36.19], [2.74, 12.29, 35.95], [0.9, 8.46, 35.77], [0.63, 13.27, 34.32], [2.92, 9.84, 34.46], [0.87, 10.98, 34.01]], "largest_force_eV_per_A": 0.026}, "notes_on_the_results": {"warnings": ["YCuS₂'s bare levels, and so the dipole, are those of its partly filled plane, and may be far from a real surface's. So may the line-up, where the crystals hardly bond.", "The joined cell has rearranged, moving an atom of S in InS by 1.9 Å, and another search could end elsewhere.", "Alone, the slab of InS has rearranged, moving an atom of S by 2.0 Å. Its bare levels are that slab's, and the work is measured against it."]}, "run_times": ["structure search with the learned potential PET-MAD and D3 (108 atoms): 137 s on 16 vCPUs (Intel Xeon).", "r²SCAN+rVV10 potentials and edges of a bulk crystal in our DFT code, 2 runs (8 to 16 atoms): 5 to 10 s each on 16 vCPUs (AMD EPYC, Intel Xeon).", "HSE06 band edges of a bulk crystal in our DFT code, 2 runs (8 to 16 atoms): 8 to 10 s each on 16 vCPUs (AMD EPYC).", "r²SCAN+rVV10 relaxation of a slab in our DFT code, 3 runs (48 to 108 atoms): 77 to 471 s each on 16 vCPUs (Intel Xeon).", "r²SCAN+rVV10 single point of a slab in our DFT code, 3 runs (48 to 108 atoms): 33 to 220 s each on 16 vCPUs (Intel Xeon)."]}